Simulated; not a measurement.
{"material": "I-42d CaGeN₂(001) on Fm-3m NaCl(100)", "family": "junctions of semiconductors and insulators", "design": {"substrate": "NaCl", "film": "CaGeN2", "fit": 1}, "method": "One abrupt interface between two stoichiometric slabs in vacuum, at 0 K, with the film strained to the substrate. Indices are on the axes of each space group's standard setting. Each crystal was relaxed beforehand in r²SCAN+rVV10 in VASP. The learned potential PET-MAD ranked its faces and endings, and with D3 chose the arrangement, and but for magnetic metals and some other magnets set the film's thinning and inner displacements and each slab's far face, which DFT holds as they are. r²SCAN+rVV10 in our DFT code (PAW, 480 eV, dipole correction) relaxed up to 6 Å on each side of the interface, and the same atoms of each slab alone, for up to three pairs of endings. The values are those of the pair with the highest work of separation less the cost of its two cuts, which is the potential's less what the bare slabs gain in DFT. Band edges are those of the unstrained bulk crystals in HSE06, plus any spin–orbit shift from r²SCAN in VASP, lined up by the atoms' potentials in each slab's middle, and followed to the interface along any field there.", "check_against_measurements": {"summary": "The valence offsets were compared with published measurements on 103 pairs, whatever face was measured, and the conduction offsets on 40, many of them derived from measured gaps. They were 0.91 and 0.93 eV off (root mean square). Half of the valence offsets were within 0.38 eV, but 19 missed by over 1 eV, and the worst by 3.9 eV. Sorted afterwards, those with a face that is said to be made neutral by a partly filled plane, or with a warning of a field, did no better than predicting no change, and those with a gap of over 6 eV were about 1.2 eV off. The work and the dipole are unchecked. About a fifth of the library was added after this comparison: most of its magnets, ordered alloys and semimetals, every crystal of over 24 atoms, and those with Pr, Nd or a noble gas.", "properties": {"valence offset": {"bar": "missed, with a mean error in a change of 0.92 eV, against a bar of 0.35 and 1.76 for predicting no change", "least_change_taken_as_resolved": "0.95 eV"}, "conduction offset": {"bar": "missed, with a mean error in a change of 0.70 eV, against a bar of 0.35 and 1.42 for predicting no change", "least_change_taken_as_resolved": "0.95 eV"}}}, "known_limit": "Our DFT code often warns that a k-mesh, which is shifted off Γ, lacks the crystal's symmetry. For 107 bulk crystals with that warning, the HSE06 gaps were within 0.1 eV of VASP's. Its effect on the slabs is untested.", "warnings": ["Nothing tests how far the two crystals would react in time, or whether this interface could be grown. Other faces, endings or oxygen contents can give very different values."], "caution": "Some of these results are doubtful; see the notes after them.", "substrate": {"formula": "NaCl", "space_group": "Fm-3m", "lattice_lengths_A": [5.551, 5.551, 5.551], "face": "(100)", "cells_in_the_ending": 1, "outer_planes_before_relaxing": "NaCl, NaCl at 2.8 Å", "on_the_relaxed_bare_face": "each element's outermost atom lies at a depth of 0.0 Å for Cl and 0.1 Å for Na", "hse06_gap_eV": 6.69, "r2scan_rvv10_gap_without_spin_orbit_coupling_eV": 6.02, "spin_orbit_coupling_included": false, "bare_ionisation_energy_eV": 7.54, "bare_electron_affinity_eV": 0.85}, "film": {"formula": "CaGeN2", "space_group": "I-42d", "lattice_lengths_A": [5.435, 5.435, 7.067], "face": "(001)", "cells_in_the_ending": 1, "outer_planes_before_relaxing": "N, CaGe at 0.9 Å, N₂ at 1.8 Å, CaGe at 2.7 Å (the cut goes through a plane of N₂, and leaves it partly filled, with N)", "on_the_relaxed_bare_face": "each element's outermost atom lies at a depth of 0.0 Å for N, 0.4 Å for Ca and 0.6 Å for Ge", "note": "The lattice lengths are the unstrained crystal's, and the bare levels the strained film's.", "hse06_gap_eV": 4.01, "r2scan_rvv10_gap_without_spin_orbit_coupling_eV": 3.28, "spin_orbit_coupling_included": true, "bare_ionisation_energy_eV": 5.47, "bare_electron_affinity_eV": 1.46}, "fit": "1 cell of CaGeN₂(001) on 2 of NaCl(100), with [010] along [001], in 30.8 Å² and 72 atoms; the film is strained by +2.1% and +2.1% in the plane and −3.0% along its normal", "values": {"valence_offset_eV": 2.57, "conduction_offset_eV": -0.1, "work_of_separation_J_per_m2": 0.66, "shortest_distance_across_A": 2.35, "interface_dipole_eV": 0.5, "alignment": "between types I and II, as the two conduction edges are nearly level"}, "standard_errors": {}, "definitions": {"valence_offset_eV": "The film's valence edge less the substrate's.", "conduction_offset_eV": "The film's conduction edge less the substrate's.", "work_of_separation_J_per_m2": "The energy to part the interface into two relaxed slabs, with the film still strained.", "shortest_distance_across_A": "The shortest distance between an atom of the substrate and one of the film.", "interface_dipole_eV": "How far joining raises the film's levels against the substrate's, from where a common vacuum level puts them."}, "search": ["the learned potential PET-MAD, with D3's dispersion, relaxed 32 placings, and has a work of separation of 0.76 J/m² for this one", "NaCl ends, before relaxing and in one cell of its face, in NaCl, NaCl at 2.8 Å", "CaGeN₂ ends, before relaxing and in one cell of its face, in N, CaGe at 0.9 Å, N₂ at 1.8 Å, CaGe at 2.7 Å (the cut goes through a plane of N₂, and leaves it partly filled, with N)"], "other_endings": [], "bonding": "shortest distance across 2.35 Å (N–Na, the film's atom first); contacts within 1.17 times their covalent radii and 0.7 Å of both atoms' shortest: N–Na 3.2 per nm² at 2.35 Å, Ca–Cl 3.2 per nm² at 2.78 Å", "structure": {"cell_A": [[3.925, 3.925, 0.0], [-3.925, 3.925, 0.0], [0.0, 0.0, 50.4]], "symbols": "Na Cl Na Cl Na Cl Na Cl Na Cl Na Cl Na Cl Na Cl Na Cl Na Cl Na Cl Na Cl Na Cl Na Cl N Ca Ge N N Ca Ge N N Ca Ge N N Ca Ge N N Ca Ge N N Ca Ge N N Ca Ge N N Ca Ge N N Ca Ge N N Ca Ge N N Ca Ge N", "substrate_atoms": 28, "positions_from_the_learned_potential_A": [[-3.92, 3.92, 6.68], [-1.96, 5.89, 6.58], [-1.95, 5.89, 9.39], [0.0, 3.92, 9.42], [0.0, 0.0, 12.19], [1.96, 1.96, 12.19], [1.96, 1.96, 14.96], [-0.0, 3.93, 14.96], [0.0, 0.0, 17.74], [1.96, 1.96, 17.74], [1.96, 1.99, 20.5], [-3.89, 3.92, 20.51], [-3.77, 3.87, 23.16], [1.95, 2.09, 23.31], [0.0, 3.92, 6.68], [-1.96, 1.96, 6.58], [-1.95, 1.97, 9.39], [-3.92, 3.92, 9.42], [0.0, 3.93, 12.19], [1.96, 5.89, 12.19], [-1.96, 1.96, 14.96], [3.93, 3.93, 14.96], [0.0, 3.93, 17.74], [1.96, 5.89, 17.74], [1.98, 5.86, 20.47], [-0.03, 3.93, 20.59], [-0.09, 3.95, 23.48], [2.01, 5.74, 23.35], [0.45, 2.86, 43.82], [-1.51, 5.92, 43.42], [-1.02, 2.17, 43.21], [-1.89, 3.62, 42.44], [2.73, 4.39, 42.5], [0.54, 3.96, 41.59], [-3.52, 3.95, 41.61], [0.03, 6.22, 40.85], [0.71, 1.61, 40.65], [-1.55, 2.03, 39.89], [-1.55, 5.91, 39.89], [2.06, 3.65, 39.07], [-1.22, 4.3, 39.0], [-3.49, 3.98, 38.17], [0.43, 3.98, 38.17], [0.12, 2.34, 37.32], [0.75, 5.62, 37.32], [-1.53, 5.94, 36.46], [-1.53, 2.02, 36.46], [-1.85, 3.66, 35.61], [2.72, 4.3, 35.61], [0.43, 3.98, 34.75], [-3.49, 3.98, 34.75], [0.12, 6.26, 33.89], [0.75, 1.7, 33.89], [-1.53, 2.02, 33.04], [-1.53, 5.94, 33.04], [2.08, 3.66, 32.18], [-1.21, 4.3, 32.18], [-3.49, 3.98, 31.32], [0.43, 3.98, 31.32], [0.11, 2.35, 30.44], [0.74, 5.62, 30.5], [-1.53, 5.97, 29.6], [-1.57, 2.05, 29.61], [-1.95, 3.72, 28.88], [2.67, 4.4, 28.64], [0.41, 3.87, 27.91], [-3.51, 4.03, 27.88], [0.09, 6.36, 27.0], [0.89, 1.7, 27.03], [-1.56, 1.99, 26.08], [-1.36, 5.46, 26.29], [-0.64, 3.96, 25.77]], "relaxed_positions_A": [[-3.92, 3.92, 6.68], [-1.96, 5.89, 6.58], [-1.95, 5.89, 9.39], [0.0, 3.92, 9.42], [0.0, 0.0, 12.19], [1.96, 1.96, 12.19], [1.96, 1.96, 14.96], [0.0, 3.93, 14.96], [0.0, 0.0, 17.74], [1.96, 1.96, 17.74], [1.97, 1.99, 20.52], [-3.88, 3.91, 20.51], [-3.77, 3.87, 23.21], [1.95, 2.08, 23.27], [0.0, 3.92, 6.68], [-1.96, 1.96, 6.58], [-1.95, 1.97, 9.39], [-3.92, 3.92, 9.42], [0.0, 3.93, 12.19], [1.96, 5.89, 12.19], [-1.96, 1.96, 14.96], [3.93, 3.93, 14.96], [0.0, 3.93, 17.74], [1.96, 5.89, 17.74], [1.98, 5.85, 20.51], [-0.02, 3.93, 20.56], [-0.08, 3.95, 23.5], [2.01, 5.74, 23.35], [0.44, 2.86, 43.83], [-1.52, 5.92, 43.42], [-1.03, 2.17, 43.21], [-1.9, 3.62, 42.45], [2.72, 4.4, 42.5], [0.53, 3.96, 41.6], [-3.53, 3.95, 41.62], [0.02, 6.22, 40.85], [0.7, 1.61, 40.66], [-1.56, 2.03, 39.89], [-1.56, 5.91, 39.89], [2.05, 3.66, 39.07], [-1.23, 4.3, 39.0], [-3.5, 3.98, 38.18], [0.42, 3.98, 38.18], [0.11, 2.34, 37.32], [0.74, 5.62, 37.32], [-1.54, 5.94, 36.47], [-1.54, 2.02, 36.47], [-1.86, 3.66, 35.61], [2.71, 4.3, 35.61], [0.42, 3.98, 34.75], [-3.5, 3.98, 34.75], [0.11, 6.26, 33.9], [0.74, 1.7, 33.9], [-1.54, 2.02, 33.04], [-1.54, 5.94, 33.04], [2.07, 3.66, 32.19], [-1.22, 4.3, 32.19], [-3.5, 3.98, 31.33], [0.42, 3.98, 31.33], [0.09, 2.35, 30.45], [0.73, 5.62, 30.49], [-1.54, 5.97, 29.61], [-1.58, 2.05, 29.62], [-1.95, 3.72, 28.89], [2.67, 4.41, 28.64], [0.4, 3.88, 27.92], [-3.51, 4.03, 27.88], [0.1, 6.37, 26.98], [0.89, 1.72, 27.04], [-1.55, 1.98, 26.1], [-1.36, 5.48, 26.29], [-0.67, 3.97, 25.77]], "largest_force_eV_per_A": 0.052}, "notes_on_the_results": {"warnings": ["CaGeN₂'s bare levels, and so the dipole, are those of its partly filled plane, and may be far from a real surface's. So may the line-up, where the crystals hardly bond."]}, "run_times": ["structure search with the learned potential PET-MAD and D3 (72 atoms): 197 s on 16 vCPUs (AMD EPYC).", "r²SCAN+rVV10 potentials and edges of a bulk crystal in our DFT code, 2 runs (2 to 8 atoms): 4 to 5 s each on 16 vCPUs (AMD EPYC).", "HSE06 band edges of a bulk crystal in our DFT code, 2 runs (2 to 8 atoms): 5 to 9 s each on 16 vCPUs (Intel Xeon).", "r²SCAN+rVV10 relaxation of a slab in our DFT code, 3 runs (28 to 72 atoms): 33 to 119 s each on 16 vCPUs (AMD EPYC, Intel Xeon).", "r²SCAN+rVV10 single point of a slab in our DFT code, 3 runs (28 to 72 atoms): 10 to 85 s each on 16 vCPUs (AMD EPYC, Intel Xeon)."]}